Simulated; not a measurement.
{"formula": "BaNiIn4", "space_group": "Cmcm", "property": "Bader charges", "method": {"name": "r²SCAN, with Bader's analysis of the density", "program": "our DFT code", "known_error": "In our tests on over 100 crystals, our DFT code's and VASP's mean charges of an element differed by 0.01 e in the median, and by about 0.3 e at most, in perchlorates, where our DFT code's match a calculation with all the electrons."}, "notes": ["Sites are numbered by element in the order of the structure's list, and are given only where an element's atoms differ by 0.05 e or more.", "A Bader charge is not an oxidation state: in a salt it's usually smaller, and in an alloy it also counts how the atoms share the space.", "Our own script averages the atoms' charges, and gives any maximum of the density on a bond between two like atoms of a non-metal or metalloid to those atoms.", "Electrons between the atoms, as in an electride, count as an atom's unless the density has a maximum there."], "values": {"mean_charges_e": {"Ba": 1.12, "Ni": -0.61, "In": -0.13}, "charges_of_unlike_sites_e": {"In1": -0.34, "In2": -0.1, "In3": -0.03}, "mean_basin_volumes_Å3": {"Ba": 26.5, "Ni": 17.4, "In": 26.4}}, "structure": {"cell": {"a": 4.587, "b": 17.741, "c": 7.352}, "sites": [["Ba", "4c", 0, 0.3827, 0.25], ["Ni", "4c", 0, 0.7249, 0.25], ["In", "4a", 0, 0, 0], ["In", "4c", 0, 0.581, 0.25], ["In", "8f", 0, 0.1939, 0.0518]], "relaxed_in": "r²SCAN", "starting_structure": "a guess, made by putting other elements into another crystal's structure, and relaxing or resizing it with learned potentials"}, "ground_state": {"method": "r²SCAN", "program": "our DFT code", "energy_above_hull_meV_per_atom": 65, "magnetic_order": "none"}, "run_times": {"this_property": ["Our DFT code, r²SCAN single point with Bader charges (12 atoms, 360 k-points): 20 s on 16 vCPUs (AMD EPYC)."]}}